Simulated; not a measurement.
{"formula": "RbCaCuH4", "space_group": "P2_1/m", "property": "elastic stiffness", "method": {"name": "r²SCAN, from the stresses under strains of about 1% with the atoms relaxed, at 0 K", "program": "dft", "known_error": "In our tests of r²SCAN on semiconductors and insulators without moments, the bulk modulus was typically 6% from the measured one (167 crystals), and the shear modulus 4%, mostly too high (57)."}, "notes": ["The constants are the independent ones, in Voigt's notation, with x along a and y in the plane of a and b.", "The first three moduli are a polycrystal's, as Hill's means of Reuss's and Voigt's bounds, and they give the sound speeds and the Debye temperature. The hydrostatic bulk modulus is a single crystal's, in the limit of zero pressure. The minimum conductivity is Cahill's estimate of what vibrations alone would carry in the same solid fully disordered, at high temperature, and isn't the crystal's.", "An elastically stable crystal can still have unstable vibrations.", "The remaining notes are on the crystal's structure and ground state.", "The gap in r²SCAN is typically 20 to 30% too narrow, by our tests."], "caution": "Some of these results are doubtful; see the notes after them.", "values": {"bulk_modulus_GPa": 24.4, "shear_modulus_GPa": 12.8, "young_modulus_GPa": 32.6, "poisson_ratio": 0.28, "elastically_stable": true, "elastic_constants_GPa": {"C11": 53.0, "C12": 12.8, "C13": 11.1, "C22": 52.1, "C23": 13.1, "C33": 53.9, "C44": 10.6, "C55": 5.7, "C66": 19.0, "C15": -5.1, "C25": 0.4, "C35": -6.8, "C46": -0.2}, "density_g_per_cm3": 3.0, "hydrostatic_bulk_modulus_GPa": 22.9, "bulk_modulus_bounds_GPa": [22.9, 25.9], "shear_modulus_bounds_GPa": [10.3, 15.2], "universal_anisotropy_index": 2.5, "bulk_over_shear_modulus": 1.91, "young_moduli_along_x_y_z_GPa": [45.1, 45.2, 42.2], "linear_compressibilities_along_x_y_z_per_TPa": [16.0, 10.8, 16.9], "longitudinal_sound_speed_km_per_s": 3.72, "transverse_sound_speed_km_per_s": 2.06, "mean_sound_speed_km_per_s": 2.3, "debye_temperature_K": 276, "minimum_lattice_thermal_conductivity_W_per_m_K": 0.71}, "structure": {"cell": {"a": 5.227, "b": 5.381, "c": 7.696, "beta": 99.03}, "sites": [["Rb", "2e", 0.245, 0.25, 0.4032], ["Ca", "2e", 0.7172, 0.25, 0.9807], ["Cu", "2e", 0.1906, 0.25, 0.8222], ["H", "2e", 0.1881, 0.25, 0.0323], ["H", "2e", 0.9008, 0.25, 0.7156], ["H", "4f", 0.3681, 0.0136, 0.7874]], "relaxed_in": "r²SCAN", "starting_structure": "a guess, made by putting other elements into another crystal's structure, and relaxing or resizing it with learned potentials"}, "ground_state": {"method": "r²SCAN", "program": "dft", "energy_above_hull_meV_per_atom": 0, "magnetic_order": "none"}, "notes_on_the_results": {"notes": ["The crystal is so anisotropic that its polycrystal's shear modulus, and what follows from that, is only a rough guide."]}, "run_times": {"this_property": ["r²SCAN relaxation in a fixed cell for the elastic constants, 9 runs (14 atoms, 90 k-points): from 4 s (3 steps) to 22 s (4 steps) on 16 vCPUs, summing to 1.8 min."]}}